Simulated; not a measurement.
{"formula": "PdCm2O4", "space_group": "Cmce", "property": "magnetic ordering temperature, exchange couplings and magnons", "method": {"name": "r²SCAN linear response, with a classical Monte Carlo", "program": "The DFT code and UppASD 6.0.2", "known_error": "Our tests had too few crystals with such spins to give its error, but a weak ferromagnet's temperature can be over ten times too high."}, "notes": ["These values belong to the calculated collinear order, which may well not be the real one, and another order would have others.", "The spins are turned slightly, with all the electrons free to relax, and the energy is mapped on E = −Σ J e·e over pairs of unit vectors, so a positive J favours parallel spins.", "The response is on a k-mesh of 648 points, with 152 empty bands and a smearing of 0.1 eV.", "The Curie–Weiss temperature is much rougher than an ordering temperature, and can have the wrong sign where couplings compete.", "The remaining notes are on the crystal's structure and ground state.", "Nearly all the compounds of Cm from which the hull is built are copies of like elements' compounds, so a missing competing phase is likelier than usual.", "Without a U, r²SCAN can turn an insulating oxide or halide with moments into a metal.", "r²SCAN can choose the wrong magnetic order in a metal."], "caution": "Some of these results are doubtful; see the notes after them.", "values": {"neel_temperature_K": null}, "structure": {"cell": {"a": 12.463, "b": 5.646, "c": 5.641}, "sites": [["Pd", "4a", 0, 0, 0], ["Cm", "8d", 0.3449, 0, 0], ["O", "8e", 0.25, 0.2391, 0.25], ["O", "8f", 0, 0.189, 0.689]], "relaxed_in": "r²SCAN", "starting_structure": "a guess, made by putting other elements into another crystal's structure, with its cell estimated from like compounds, by learned potentials and a fit to DFT's volumes"}, "ground_state": {"method": "r²SCAN", "program": "dft", "energy_above_hull_meV_per_atom": 11, "magnetic_order": "antiferromagnetic"}, "notes_on_the_results": {"notes": ["Because of the f moments of Cm, none of the figures below is given as a value.", "An oxide or a halide without a gap is often a false metal, whose couplings can be far from the real crystal's.", "In this calculation it has a gap of only 0.07 eV. That is judged on a k-mesh, between whose points so narrow a gap may close. Its spins are Cm 6.95 μB, with what they induce around them. Spin–orbit coupling is left out, and the functional describes the f moments of Cm badly, so what follows may be far from the truth.", "The chief couplings in meV, each with the first atom's number of such neighbours and how their spins lie: Cm–Cm −5.79 (4 at 3.68 Å, opposed), −2.91 (1 at 3.87 Å, opposed), −1.08 (4 at 3.99 Å, parallel), +0.45 (4 at 5.56 Å, opposed), +0.21 (4 at 6.84 Å, opposed), −0.06 (8 at 6.84 Å, parallel).", "All of one atom's couplings add up to: Cm +19.3 meV. In such a sum each counts as positive where it favours this order. The model fades them out between 7 and 14 Å, and each sum is of the faded ones, though the chief couplings are given whole. In the model, parallel spins lie 23 meV per spin above this order, with the structure held.", "Cooled in UppASD, the model ends in another collinear order, 0.75 meV per spin below this order. That gain is 7.2% of the cooled state's energy. In that state the Cm–Cm pairs at 3.87 Å that are opposed in this order have a mean cosine of +1.00, and the Cm–Cm pairs at 5.56 Å that are opposed in this order have a mean cosine of +1.00.", "In a classical Monte Carlo (UppASD) the cooled state orders at 45 K, against 80 K in mean field. That state isn't the collinear order that was calculated. Couplings from small turns may not hold so far from the calculated order, so they suggest only that turning some spins would lower it. The Curie–Weiss temperature is −106 K for these classical spins, and would be (S + 1)/S times that for quantum spins S with the same magnons.", "In our tests this response put near neighbours' couplings up to about 4 meV too far in favour of the order that it started from. With couplings as weak as these, that can decide whether the order is stable, and raise its temperature and its magnons' energies and speeds.", "The remaining notes are on the crystal's structure and ground state.", "Spin–orbit coupling takes the ground state's density of states at the Fermi level from 0.22 to 0.48 per eV per atom."]}, "run_times": {"this_property": ["r²SCAN single point (14 atoms, 96 k-points, spin-polarised, light settings): 79 s on 4 vCPUs (Intel Xeon).", "r²SCAN single point with exchange couplings (14 atoms, 648 k-points, spin-polarised): 1.7 h on 16 vCPUs (Intel Xeon).", "UppASD, classical Heisenberg Monte Carlo temperature scan with the model's ground state (4 spins and 448 couplings per cell, supercells of some thousands of spins): 31 s on 16 vCPUs (AMD EPYC).", "Together these used 27 vCPU-hours."]}}